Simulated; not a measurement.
{"property": "segregation of a dopant, solute or vacancy to a planar fault", "host": "BP", "host_structure": "zinc-blende", "fault": "coherent twin boundary on (1 1 1)", "guest": "Si on a site of B, at a charge of +1", "series": ["Guests on sites of B at the coherent twin boundary on (1 1 1) in zinc-blende BP"], "definition": "A segregation energy is that of the cell with the guest at a site, less that with it at the reference, 8.8 Å from the fault's middle. A negative one means that the fault binds the guest. The twin is a rotated one, which keeps the crystal's polarity. The cell has a uniform background of opposite charge, and no free carriers. The record is for this charge alone, which needn't be the stable one. The fault is polar: in r²SCAN an electron's potential energy steps by −0.045 eV across it, as the height rises towards the cation face. So a positive guest lies 0.045 eV higher anywhere above the fault, until free carriers screen the step. Its energies are shifted to count from the crystal on the other side, with the repeated cell's own field taken out. Every method takes r²SCAN's step, so they agree more than they otherwise would. ", "method": "r²SCAN in VASP 6.6.1, with plane waves and PAW, in a fixed periodic cell of 336 sites, in which the faults lie 18 Å apart and the guest 11.1 Å from its images. The learned potential PET-MAD, which knows no charge, relaxed 24 starts, with the guest or its neighbours pushed off each site. r²SCAN relaxed every atom, from each ideal site, shaken and without symmetry. It took the PAW files P, B and Si, and our own optimiser moved the atoms. Any Bader charges are critic2's, on VASP's grid, and any moments are within the PAW spheres. The plane waves had a cutoff of 400 eV, with Gaussian smearing of 0.01 eV, and energies are taken to zero width. The k-mesh was 2×2×1, shifted off Γ. Each final structure was run with and without spin, unless it had closed shells and a gap of over 0.4 eV, and the lower state kept. HSE06 and PBEsol repeated the main sites as single points on r²SCAN's structures, at 400 and 400 eV. The structures were scaled by 0.998 for PBEsol, which brings the pure host to that functional's own volume. HSE06 began from r²SCAN's spin, at the one k-point (¼, ¼, ¼) and with a coarser grid for the orbitals, and its energies add r²SCAN's change from those to its own mesh and grid. There is no spin–orbit coupling, and no vibration or temperature. Neighbours are listed out to 2.39 Å, or to 1.22 times the nearest one's distance if that is more. The clean fault's and the perfect crystal's values are from smaller cells, with their own meshes and cutoffs. VASP's warning BRMIX is harmless where it comes from starting a charged cell with neutral atoms' densities.", "known_errors": "No segregation energy has been checked against a measurement. Wider or longer cells moved ten guests' energies by 0.003 eV (3%) on average, and at most by 0.019. A search with about three times the starts, and harder shakes, changed one of 32 cases drawn at random by over 0.01 eV: an interstitial H, by 0.08. None of those guests had a lone pair. Any checks and tests that are quoted were made in another program, our DFT code, on like cells. On 33 cases in semiconductors, the two programs' segregation energies differed on average by 0.005 eV (2%) in r²SCAN and 0.004 (2%) in HSE06, and at most by 0.04 of 1.5 eV.", "segregation_energy_on_the_site_nearest_the_fault's_middle_eV": {"r2SCAN": -0.05, "HSE06": -0.043, "PBEsol": -0.047}, "agreement": "The methods agree on the sign. They span 0.007, or 15% of their mean size.", "sites": [{"height_ang": -0.99, "segregation_energy_eV": {"r2SCAN": -0.05, "HSE06": -0.043, "PBEsol": -0.047}, "r2SCAN": {"without_the_guest": {"stacking": "hexagonal", "neighbours_ang": "3 P at 1.963, 1 P at 1.986"}, "neighbours_ang": "3 P at 2.167, 1 P at 2.183", "move_off_the_site_ang": 0.01, "bader_charge_e": 2.2, "gap_on_a_mesh_that_misses_the_band_edges_eV": 1.3}}, {"height_ang": 1.65, "segregation_energy_eV": {"r2SCAN": 0.003, "HSE06": 0.008, "PBEsol": 0.007}, "r2SCAN": {"without_the_guest": {"stacking": "cubic", "neighbours_ang": "4 P at 1.963"}, "neighbours_ang": "4 P at 2.167", "move_off_the_site_ang": 0.0, "bader_charge_e": 2.2, "gap_on_a_mesh_that_misses_the_band_edges_eV": 1.3}}, {"height_ang": -3.61, "segregation_energy_eV": {"r2SCAN": -0.004}, "r2SCAN": {"without_the_guest": {"stacking": "cubic", "neighbours_ang": "4 P at 1.962"}, "neighbours_ang": "4 P at 2.164", "move_off_the_site_ang": 0.01, "gap_on_a_mesh_that_misses_the_band_edges_eV": 1.29}}, {"height_ang": 4.26, "segregation_energy_eV": {"r2SCAN": 0.045}, "r2SCAN": {"without_the_guest": {"stacking": "cubic", "neighbours_ang": "4 P at 1.962"}, "neighbours_ang": "4 P at 2.165", "move_off_the_site_ang": 0.01, "bader_charge_e": 2.2, "gap_on_a_mesh_that_misses_the_band_edges_eV": 1.28}}, {"height_ang": 6.88, "segregation_energy_eV": {"r2SCAN": 0.045}, "r2SCAN": {"without_the_guest": {"stacking": "cubic", "neighbours_ang": "4 P at 1.962"}, "neighbours_ang": "4 P at 2.165", "move_off_the_site_ang": 0.01, "bader_charge_e": 2.2, "gap_on_a_mesh_that_misses_the_band_edges_eV": 1.27}}, {"height_ang": -8.84, "role": "the reference", "stands_at_eV": 0.0, "r2SCAN": {"without_the_guest": {"stacking": "cubic", "neighbours_ang": "4 P at 1.962"}, "neighbours_ang": "4 P at 2.165", "move_off_the_site_ang": 0.01, "bader_charge_e": 2.2, "gap_on_a_mesh_that_misses_the_band_edges_eV": 1.26}}], "clean_fault_r2SCAN": {"energy_mJ_per_m2": 18.8, "expansion_along_the_normal_ang": 0.023, "volume_for_each_site_ang3": 11.65}, "perfect_crystal_r2SCAN": {"space_group": "F-43m (216)", "unstrained_cell_to_which_the_indices_refer": {"a_ang": 4.532, "b_ang": 4.532, "c_ang": 4.532, "alpha": 90.0, "beta": 90.0, "gamma": 90.0}, "bulk_modulus_at_fixed_shape_and_sites_GPa": 170, "unstrained_gap_on_its_own_denser_mesh_eV": 1.44}, "structures_r2SCAN": {"about": "The atoms are those nearest the guest, in Å from it, with z along the fault's normal.", "cell_ang": [[9.614, -5.551, 0.0], [0.0, 11.101, 0.0], [0.0, 0.0, 36.678]], "at_a_height_of_-0.99_ang": ["Si 0.000 0.000 0.000", "P 1.765 1.018 -0.735", "P 0.000 -2.038 -0.735", "P -1.765 1.019 -0.735", "P 0.000 0.000 2.183", "B 1.626 2.818 -0.003", "B -1.627 -2.817 -0.003", "B 1.628 -2.816 -0.003", "B -3.253 -0.002 -0.003", "B -1.625 2.818 -0.003", "B 3.254 -0.002 -0.003", "B -1.622 0.937 -2.678", "B 1.624 0.937 -2.678", "B 0.001 -1.875 -2.678", "B 1.633 0.943 2.682", "B 0.000 -1.885 2.681", "B -1.633 0.943 2.682"], "at_the_reference": ["Si 0.000 0.000 0.000", "P 1.765 1.018 -0.731", "P 0.000 -2.037 -0.731", "P -1.765 1.019 -0.731", "P 0.000 0.000 2.166", "B 1.623 2.819 0.001", "B 3.253 -0.005 0.001", "B -1.629 -2.815 0.001", "B 1.630 -2.815 0.001", "B -3.253 -0.005 0.001", "B -1.623 2.819 0.001", "B -1.633 -0.943 2.659", "B 1.633 -0.943 2.659", "B 0.000 1.885 2.659", "B 1.624 0.937 -2.675", "B 0.000 -1.875 -2.675", "B -1.623 0.937 -2.675"]}, "run_times": ["r²SCAN relaxation of the perfect crystal, in VASP (2 atoms): 55 s on 16 vCPUs (Intel Xeon).", "r²SCAN relaxation of a fault, with single points of it and of the perfect crystal, in VASP, 2 runs (28 to 52 atoms): 239 to 686 s each on 32 vCPUs (AMD EPYC, Intel Xeon).", "a search of a guest's sites and forms on the learned potential PET-MAD (336 atoms): 149 s on 16 vCPUs (Intel Xeon).", "r²SCAN runs of the wide cell without a guest, in VASP, 2 runs (336 atoms): 1,349 to 25,003 s each on 32 vCPUs (AMD EPYC).", "r²SCAN relaxation and single point of a guest at one site, in VASP, 6 runs (336 atoms): 3,708 to 6,322 s each on 32 vCPUs (AMD EPYC, Intel Xeon).", "HSE06 single points on r²SCAN's structures, in VASP, 3 runs (336 atoms): 2,245 to 3,218 s each on 32 vCPUs (AMD EPYC).", "PBEsol search for the perfect crystal's volume, in VASP (2 atoms): 14 s on 16 vCPUs (AMD EPYC).", "PBEsol single points on r²SCAN's structures, in VASP, 3 runs (336 atoms): 457 to 882 s each on 32 vCPUs (AMD EPYC)."]}